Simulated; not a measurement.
{"material": "Fm-3m CoO(100) on I-42m Cu₂CdGeTe₄(001)", "family": "junctions of semiconductors and insulators", "design": {"substrate": "Cu2CdGeTe4", "film": "CoO", "fit": 1}, "method": "One abrupt interface between two stoichiometric slabs in vacuum, at 0 K, with the film strained to the substrate. Indices are on the axes of each space group's standard setting. Each crystal was relaxed beforehand in r²SCAN+rVV10 in VASP. The learned potential PET-MAD ranked its faces and endings, and with D3 chose the arrangement, and but for magnetic metals and some other magnets set the film's thinning and inner displacements and each slab's far face, which DFT holds as they are. r²SCAN+rVV10 in our DFT code (PAW, 480 eV, dipole correction) relaxed up to 6 Å on each side of the interface, and the same atoms of each slab alone, for up to three pairs of endings. The values are those of the pair with the highest work of separation less the cost of its two cuts, which is the potential's less what the bare slabs gain in DFT. Band edges are those of the unstrained bulk crystals in HSE06, plus any spin–orbit shift from r²SCAN in VASP, lined up by the atoms' potentials in each slab's middle, and followed to the interface along any field there.", "check_against_measurements": {"summary": "The valence offsets were compared with published measurements on 103 pairs, whatever face was measured, and the conduction offsets on 40, many of them derived from measured gaps. They were 0.91 and 0.93 eV off (root mean square). Half of the valence offsets were within 0.38 eV, but 19 missed by over 1 eV, and the worst by 3.9 eV. Sorted afterwards, those with a face that is said to be made neutral by a partly filled plane, or with a warning of a field, did no better than predicting no change, and those with a gap of over 6 eV were about 1.2 eV off. The work and the dipole are unchecked. About a fifth of the library was added after this comparison: most of its magnets, ordered alloys and semimetals, every crystal of over 24 atoms, and those with Pr, Nd or a noble gas.", "properties": {"valence offset": {"bar": "missed, with a mean error in a change of 0.92 eV, against a bar of 0.35 and 1.76 for predicting no change", "least_change_taken_as_resolved": "0.95 eV"}, "conduction offset": {"bar": "missed, with a mean error in a change of 0.70 eV, against a bar of 0.35 and 1.42 for predicting no change", "least_change_taken_as_resolved": "0.95 eV"}}}, "warnings": ["Spin–orbit coupling may close or invert Cu₂CdGeTe₄'s gap, which these edges don't allow for, so they may be out by a few tenths of an eV.", "HSE06 can miss a magnet's gap by over 1 eV. It makes those of iron(III)'s and chromium(III)'s oxides too wide, and those of manganese(II)'s compounds too narrow.", "Nothing tests how far the two crystals would react in time, or whether this interface could be grown. Other faces, endings or oxygen contents can give very different values."], "caution": "Some of these results are doubtful; see the notes after them.", "substrate": {"formula": "Cu2CdGeTe4", "space_group": "I-42m", "lattice_lengths_A": [6.153, 6.153, 11.938], "face": "(001)", "cells_in_the_ending": 1, "outer_planes_before_relaxing": "Cu, Te₂ at 1.3 Å, CdGe at 3.0 Å (the cut goes through a plane of Cu₂, and leaves it partly filled, with Cu)", "on_the_relaxed_bare_face": "each element's outermost atom lies at a depth of 0.0 Å for Cu, 0.1 Å for Te, 1.6 Å for Cd and 1.8 Å for Ge", "hse06_gap_eV": 0.53, "r2scan_rvv10_gap_without_spin_orbit_coupling_eV": 0.16, "spin_orbit_coupling_included": true, "bare_ionisation_energy_eV": 4.84, "bare_electron_affinity_eV": 4.31}, "film": {"formula": "CoO", "space_group": "Fm-3m", "lattice_lengths_A": [4.215, 4.215, 4.215], "face": "(100)", "cells_in_the_ending": 1, "outer_planes_before_relaxing": "Co₂O₂, Co₂O₂ at 2.1 Å", "on_the_relaxed_bare_face": "each element's outermost atom lies at a depth of 0.0 Å for O and 0.0 Å for Co", "space_group_note": "The group is that without the spins. The cell was relaxed in a magnetic order of lower symmetry.", "note": "The lattice lengths are the unstrained crystal's, and the bare levels the strained film's.", "hse06_gap_eV": 3.61, "r2scan_rvv10_gap_without_spin_orbit_coupling_eV": 0.82, "spin_orbit_coupling_included": false, "bare_ionisation_energy_eV": 5.32, "bare_electron_affinity_eV": 1.71}, "fit": "2 cells of CoO(100) on 1 of Cu₂CdGeTe₄(001), with [011] along [100], in 37.9 Å² and 120 atoms; the film is strained by +3.3% and +3.1% in the plane and −1.5% along its normal", "values": {"valence_offset_eV": -1.01, "conduction_offset_eV": 2.08, "work_of_separation_J_per_m2": 0.77, "shortest_distance_across_A": 2.0, "interface_dipole_eV": -0.52, "alignment": "straddling (type I), with the lower conduction edge in Cu₂CdGeTe₄ and the higher valence edge in Cu₂CdGeTe₄"}, "standard_errors": {"valence_offset_eV": 0.2, "conduction_offset_eV": 0.2, "interface_dipole_eV": 0.2}, "definitions": {"valence_offset_eV": "The film's valence edge less the substrate's.", "conduction_offset_eV": "The film's conduction edge less the substrate's.", "work_of_separation_J_per_m2": "The energy to part the interface into two relaxed slabs, with the film still strained.", "shortest_distance_across_A": "The shortest distance between an atom of the substrate and one of the film.", "interface_dipole_eV": "How far joining raises the film's levels against the substrate's, from where a common vacuum level puts them.", "standard_errors": "Rough allowances for tied endings, a field in a slab, charge in r²SCAN's bands or a semimetal's gap on the k-mesh. They aren't statistical, and leave out the method's own error."}, "search": ["the learned potential PET-MAD, with D3's dispersion, relaxed 32 placings, and has a work of separation of 0.64 J/m² for this one", "Cu₂CdGeTe₄ ends, before relaxing and in one cell of its face, in Cu, Te₂ at 1.3 Å, CdGe at 3.0 Å (the cut goes through a plane of Cu₂, and leaves it partly filled, with Cu)", "CoO ends, before relaxing and in one cell of its face, in Co₂O₂, Co₂O₂ at 2.1 Å", "the potential has no spin, and was given Mg in place of Co"], "other_endings": [], "bonding": "shortest distance across 2.00 Å (O–Cu, the film's atom first); contacts within 1.17 times their covalent radii and 0.7 Å of both atoms' shortest: O–Cu 2.6 per nm² at 2.00 Å, Co–Te 5.3 per nm² at 2.92–2.93 Å", "magnetism": ["bulk CoO is antiferromagnetic, with 2.6 µB on Co, which came lowest from 3 collinear starts in VASP's r²SCAN before it was relaxed; longer and non-collinear orders weren't tried, and the real crystal's may differ", "in our DFT code's spheres, which differ from VASP's, its magnetic atoms nearest the interface have 2.5 µB on Co, against 2.5 µB on Co at the bare face; inside the slab they have 2.5 µB on Co", "CoO's cells are counted as magnetic ones, and its slab's moments needn't cancel", "with spins started as in the bulk, the joined cell has 0.0 µB, and its parts 0.0"], "moments_of_the_structures_atoms_bohr_magnetons": [-0.0, -0.0, 0.0, -0.0, -0.0, 0.0, -0.0, -0.0, -0.0, -0.0, -0.0, -0.0, -0.0, 0.0, -0.0, -0.0, -0.0, -0.0, -0.0, -0.0, -0.0, 0.0, -0.0, -0.0, -0.0, -0.0, -0.0, -0.0, -0.0, -0.0, 0.01, 0.01, 2.49, 0.05, -2.49, -0.05, 2.5, -0.02, -2.5, 0.02, 2.48, 0.0, -2.48, -0.0, 2.49, -0.0, -2.49, 0.0, 2.5, 0.0, -2.5, -0.0, 2.5, -0.0, -2.5, 0.0, 2.5, -0.0, -2.5, 0.0, 2.49, 0.0, -2.49, -0.0, 2.48, -0.0, -2.48, 0.0, 2.48, 0.02, -2.49, -0.02, 2.46, -0.03, -2.48, 0.03, 2.49, 0.05, -2.49, -0.05, 2.5, -0.02, -2.5, 0.02, 2.48, 0.0, -2.48, -0.0, 2.49, -0.0, -2.49, 0.0, 2.5, 0.0, -2.5, -0.0, 2.5, -0.0, -2.5, 0.0, 2.5, -0.0, -2.5, 0.0, 2.49, 0.0, -2.49, -0.0, 2.48, -0.0, -2.48, 0.0, 2.48, 0.01, -2.48, -0.0, 2.48, -0.06, -2.46, 0.06], "structure": {"cell_A": [[6.153, 0.0, 0.0], [0.0, 6.153, 0.0], [0.0, 0.0, 60.48]], "symbols": "Cu Te Te Cd Ge Te Te Cu Cu Te Te Cd Ge Te Te Cu Cu Te Te Cd Ge Te Te Cu Cu Te Te Cd Ge Te Te Cu Co O Co O Co O Co O Co O Co O Co O Co O Co O Co O Co O Co O Co O Co O Co O Co O Co O Co O Co O Co O Co O Co O Co O Co O Co O Co O Co O Co O Co O Co O Co O Co O Co O Co O Co O Co O Co O Co O Co O Co O Co O Co O Co O Co O", "substrate_atoms": 32, "positions_from_the_learned_potential_A": [[3.08, 0.03, 7.78], [1.26, 4.59, 7.83], [4.93, 1.58, 7.82], [3.07, 3.07, 9.4], [6.15, 6.15, 9.51], [4.67, 4.69, 11.12], [1.47, 1.46, 11.12], [0.0, 3.08, 12.46], [3.08, 0.0, 12.46], [4.53, 1.63, 13.8], [1.63, 4.53, 13.8], [0.0, 0.0, 15.44], [3.08, 3.08, 15.44], [1.63, 1.63, 17.08], [4.53, 4.53, 17.08], [3.08, 0.0, 18.43], [0.0, 3.08, 18.43], [1.45, 4.7, 19.77], [4.7, 1.45, 19.77], [3.08, 3.08, 21.41], [0.0, 0.0, 21.41], [4.7, 4.7, 23.05], [1.45, 1.45, 23.05], [0.0, 3.08, 24.39], [3.08, 0.0, 24.39], [4.53, 1.62, 25.73], [1.63, 4.51, 25.73], [6.15, 6.14, 27.36], [3.08, 3.06, 27.37], [1.73, 1.5, 28.98], [4.44, 4.61, 28.99], [0.0, 3.05, 29.93], [4.62, 1.52, 52.67], [0.01, 6.14, 52.7], [4.62, 4.6, 52.67], [0.01, 3.06, 52.7], [0.01, 6.14, 50.63], [4.62, 4.6, 50.61], [0.01, 3.06, 50.63], [4.62, 1.52, 50.61], [4.62, 4.6, 48.57], [0.01, 3.06, 48.56], [4.62, 1.52, 48.57], [0.01, 6.14, 48.56], [0.01, 3.06, 46.51], [4.62, 1.52, 46.51], [0.01, 6.14, 46.51], [4.62, 4.6, 46.51], [4.62, 1.52, 44.44], [0.01, 6.14, 44.44], [4.62, 4.6, 44.44], [0.01, 3.06, 44.44], [0.01, 6.13, 42.36], [4.62, 4.59, 42.36], [0.01, 3.06, 42.36], [4.62, 1.52, 42.36], [4.62, 4.59, 40.29], [0.01, 3.05, 40.29], [4.62, 1.51, 40.29], [0.01, 6.13, 40.29], [0.01, 3.05, 38.21], [4.62, 1.51, 38.21], [0.01, 6.12, 38.21], [4.62, 4.59, 38.21], [4.63, 1.51, 36.15], [0.01, 6.12, 36.17], [4.63, 4.58, 36.15], [0.01, 3.05, 36.17], [0.01, 6.12, 34.09], [4.63, 4.58, 34.11], [0.01, 3.05, 34.09], [4.63, 1.51, 34.12], [1.58, 4.62, 32.06], [0.01, 3.05, 32.01], [1.59, 1.49, 32.02], [0.01, 6.12, 32.04], [1.54, 1.52, 52.67], [3.08, 6.14, 52.7], [1.55, 4.6, 52.67], [3.08, 3.06, 52.7], [3.08, 6.14, 50.63], [1.55, 4.6, 50.61], [3.08, 3.06, 50.63], [1.55, 1.52, 50.61], [1.55, 4.6, 48.57], [3.09, 3.06, 48.56], [1.55, 1.52, 48.57], [3.09, 6.14, 48.56], [3.09, 3.06, 46.51], [1.55, 1.52, 46.51], [3.09, 6.14, 46.51], [1.55, 4.6, 46.51], [1.55, 1.52, 44.44], [3.09, 6.14, 44.44], [1.55, 4.6, 44.44], [3.09, 3.06, 44.44], [3.09, 6.13, 42.36], [1.55, 4.59, 42.36], [3.09, 3.06, 42.36], [1.55, 1.52, 42.36], [1.55, 4.59, 40.29], [3.09, 3.05, 40.29], [1.55, 1.51, 40.29], [3.09, 6.13, 40.29], [3.09, 3.05, 38.21], [1.55, 1.51, 38.21], [3.09, 6.12, 38.21], [1.55, 4.59, 38.21], [1.54, 1.51, 36.15], [3.09, 6.12, 36.17], [1.54, 4.58, 36.15], [3.09, 3.05, 36.17], [3.08, 6.12, 34.11], [1.54, 4.58, 34.12], [3.08, 3.05, 34.1], [1.54, 1.51, 34.11], [4.58, 4.6, 32.02], [3.08, 3.05, 32.08], [4.58, 1.48, 32.06], [3.08, 6.12, 32.09]], "relaxed_positions_A": [[3.08, 0.03, 7.78], [1.26, 4.59, 7.83], [4.93, 1.58, 7.82], [3.07, 3.07, 9.4], [6.15, 6.15, 9.51], [4.67, 4.69, 11.12], [1.47, 1.46, 11.12], [0.0, 3.08, 12.46], [3.08, 0.0, 12.46], [4.53, 1.63, 13.8], [1.63, 4.53, 13.8], [0.0, 0.0, 15.44], [3.08, 3.08, 15.44], [1.63, 1.63, 17.08], [4.53, 4.53, 17.08], [3.08, 0.0, 18.43], [0.0, 3.08, 18.43], [1.45, 4.7, 19.77], [4.7, 1.45, 19.77], [3.08, 3.08, 21.41], [0.0, 0.0, 21.41], [4.7, 4.7, 23.05], [1.45, 1.45, 23.05], [0.0, 3.08, 24.39], [3.08, 0.0, 24.39], [4.53, 1.62, 25.75], [1.63, 4.52, 25.75], [6.15, 6.14, 27.41], [3.07, 3.06, 27.42], [1.72, 1.5, 29.07], [4.43, 4.62, 29.07], [-0.01, 3.06, 30.02], [4.62, 1.53, 52.64], [0.01, 6.14, 52.66], [4.62, 4.61, 52.64], [0.01, 3.07, 52.66], [0.0, 6.15, 50.59], [4.62, 4.61, 50.57], [0.0, 3.07, 50.59], [4.62, 1.53, 50.58], [4.62, 4.61, 48.54], [0.01, 3.07, 48.52], [4.62, 1.53, 48.54], [0.01, 6.14, 48.52], [0.01, 3.07, 46.48], [4.62, 1.53, 46.48], [0.01, 6.14, 46.48], [4.62, 4.61, 46.48], [4.62, 1.53, 44.4], [0.01, 6.14, 44.4], [4.62, 4.6, 44.4], [0.01, 3.06, 44.4], [0.01, 6.14, 42.33], [4.62, 4.6, 42.33], [0.01, 3.06, 42.33], [4.62, 1.52, 42.33], [4.62, 4.6, 40.25], [0.01, 3.06, 40.25], [4.62, 1.52, 40.25], [0.01, 6.13, 40.25], [0.01, 3.05, 38.18], [4.62, 1.51, 38.18], [0.01, 6.13, 38.18], [4.62, 4.59, 38.18], [4.63, 1.52, 36.13], [0.01, 6.13, 36.13], [4.63, 4.59, 36.12], [0.01, 3.05, 36.13], [0.01, 6.13, 34.05], [4.63, 4.6, 34.07], [0.01, 3.06, 34.07], [4.64, 1.54, 34.09], [1.63, 4.61, 32.03], [0.02, 3.06, 32.02], [1.57, 1.5, 31.99], [-0.01, 6.15, 32.02], [1.54, 1.53, 52.64], [3.08, 6.14, 52.66], [1.54, 4.61, 52.64], [3.08, 3.07, 52.66], [3.08, 6.15, 50.59], [1.54, 4.61, 50.57], [3.08, 3.07, 50.59], [1.54, 1.53, 50.58], [1.54, 4.61, 48.54], [3.08, 3.07, 48.52], [1.54, 1.53, 48.54], [3.08, 6.14, 48.52], [3.08, 3.07, 46.48], [1.55, 1.53, 46.48], [3.08, 6.14, 46.48], [1.55, 4.61, 46.48], [1.55, 1.53, 44.4], [3.08, 6.14, 44.4], [1.55, 4.6, 44.4], [3.08, 3.06, 44.4], [3.08, 6.14, 42.33], [1.55, 4.6, 42.33], [3.08, 3.06, 42.33], [1.55, 1.52, 42.33], [1.55, 4.6, 40.25], [3.08, 3.06, 40.25], [1.55, 1.52, 40.25], [3.08, 6.13, 40.25], [3.08, 3.05, 38.18], [1.55, 1.51, 38.18], [3.08, 6.13, 38.18], [1.55, 4.59, 38.18], [1.54, 1.51, 36.12], [3.09, 6.13, 36.13], [1.54, 4.59, 36.13], [3.08, 3.05, 36.13], [3.08, 6.12, 34.09], [1.52, 4.58, 34.08], [3.09, 3.05, 34.07], [1.54, 1.51, 34.07], [4.61, 4.6, 31.99], [3.08, 3.03, 32.06], [4.58, 1.45, 32.05], [3.08, 6.11, 32.07]], "largest_force_eV_per_A": 0.069}, "notes_on_the_results": {"known_limit": "Our DFT code often warns that a k-mesh, which is shifted off Γ, lacks the crystal's symmetry. For 107 bulk crystals with that warning, the HSE06 gaps were within 0.1 eV of VASP's. Its effect on the slabs is untested. ", "warnings": ["Cu₂CdGeTe₄'s bare levels, and so the dipole, are those of its partly filled plane, and may be far from a real surface's. So may the line-up, where the crystals hardly bond.", "In r²SCAN's narrower gaps the two crystals' bands overlap, so charge that passes between them may make the offsets too small.", "CoO's d shells can be filled in several ways of nearly equal energy, and no lower one was sought, in the bulk or in a slab. Its gap and the work are less sure for that.", "Alone, the slab of Cu₂CdGeTe₄ has rearranged, moving an atom of Cu by 1.3 Å. Its bare levels are that slab's, and the work is measured against it."]}, "run_times": ["structure search with the learned potential PET-MAD and D3 (120 atoms): 214 s on 16 vCPUs (AMD EPYC).", "r²SCAN+rVV10 potentials and edges of a bulk crystal in our DFT code, 2 runs (4 to 8 atoms): 7 to 25 s each on 16 vCPUs (AMD EPYC).", "HSE06 band edges of a bulk crystal in our DFT code, 2 runs (4 to 8 atoms): 16 to 37 s each on 16 vCPUs (AMD EPYC, Intel Xeon).", "r²SCAN+rVV10 relaxation of a slab in our DFT code (120 atoms): 2,651 s on 60 vCPUs (Intel Xeon).", "r²SCAN+rVV10 single point of a slab in our DFT code (120 atoms): 456 s on 60 vCPUs (Intel Xeon).", "r²SCAN+rVV10 relaxation of a slab in our DFT code, 2 runs (32 to 88 atoms): 72 to 987 s each on 16 vCPUs (Intel Xeon).", "r²SCAN+rVV10 single point of a slab in our DFT code, 2 runs (32 to 88 atoms): 98 to 283 s each on 16 vCPUs (Intel Xeon)."]}